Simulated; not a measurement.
{"formula": "Sc2VC3", "space_group": "Pbam", "property": "Bader charges", "method": {"name": "r²SCAN, with Bader's analysis of the density", "program": "our DFT code", "known_error": "In our tests on over 100 crystals, our DFT code's and VASP's mean charges of an element differed by 0.01 e in the median, and by about 0.3 e at most, in perchlorates, where our DFT code's match a calculation with all the electrons."}, "notes": ["Sites are numbered by element in the order of the structure's list, and are given only where an element's atoms differ by 0.05 e or more.", "A Bader charge is not an oxidation state: in a salt it's usually smaller, and in an alloy it also counts how the atoms share the space.", "Our own script averages the atoms' charges, and gives any maximum of the density on a bond between two like atoms of a non-metal or metalloid to those atoms.", "Electrons between the atoms, as in an electride, count as an atom's unless the density has a maximum there."], "structure": {"cell": {"a": 5.816, "b": 14.299, "c": 3.29}, "sites": [["Sc", "2a", 0, 0, 0], ["Sc", "2d", 0, 0.5, 0.5], ["Sc", "4g", 0.1261, 0.3144, 0], ["V", "4h", 0.1958, 0.1541, 0.5], ["C", "4g", 0.18, 0.5905, 0], ["C", "4h", 0.1108, 0.7787, 0.5], ["C", "4h", 0.1398, 0.8837, 0.5]], "relaxed_in": "r²SCAN", "starting_structure": "a guess, made by putting other elements into another crystal's structure, and relaxing or resizing it with learned potentials"}, "values": {"mean_charges_e": {"Sc": 1.69, "V": 1.39, "C": -1.59}, "charges_of_unlike_sites_e": {"Sc1": 1.72, "Sc2": 1.67, "Sc3": 1.68, "C1": -2.02, "C2": -1.34, "C3": -1.41}, "mean_basin_volumes_Å3": {"Sc": 9.6, "V": 8.9, "C": 13.5}}, "ground_state": {"method": "r²SCAN", "program": "our DFT code", "energy_above_hull_meV_per_atom": 3, "magnetic_order": "none"}, "run_times": {"this_property": ["Our DFT code, r²SCAN single point with Bader charges (24 atoms, 336 k-points): 20 s on 16 vCPUs (AMD EPYC)."]}}